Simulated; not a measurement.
{"series": "The 180° wall on (100), with the tetragonal pattern reversed and the polar layers in register, moving so that the threefold oxygens pass through the cations' plane, into the next tetrahedron along c, with Y in place of a cation paired with a vacancy of O, with a charge of +1, at (0, 0, 0) and (−0.25, −0.25, 0.25) of the non-polar parent's cell, in a supercell of 192 sites", "what_changes": "the crystal", "about": "These values are gathered from the members' own records, and the series may have further members that aren't given here. A pair of members is compared in the methods that have both. The methods disagree on it if two put it in opposite orders, each by more than any stated margin, and it's otherwise too close to tell if one is within that margin. Signs are counted likewise. A percentage is null where the mean size is within the margin. Agreement between methods doesn't show that they're right.", "quantities": [{"quantity": "the defect's binding energy to the wall, in eV", "methods_and_checks": ["Plane-wave PAW DFT at 0 K in the DFT code. The structures are r²SCAN+rVV10's, and the other methods are single points on those, scaled to their own lattices. No measured binding energy was found. In cells of 1.5 to 2.25 times the area, those of 54 cases in wurtzites changed on average by 7% of their mean size (one more took another form), three in PbTiO₃ by 27% and nine in HfO₂ by 23%."], "members": [{"member": "HfO₂", "note": "At 2 of its places the flat wall was no minimum, and all or part of it moved with no barrier. At its lowest place the wall is partway through a step. Holding it there costs more for a larger area, so the binding depends on the defects' spacing.", "r²SCAN+rVV10": 1.137, "r²SCAN": 1.173, "PBEsol": 1.065, "LDA": 1.051, "HSE06": 1.22}, {"member": "Hf₀.₅Zr₀.₅O₂ (ordered, in planes that alternate along c)", "note": "At 2 of its places the flat wall was no minimum, and all or part of it moved with no barrier. At its lowest place the wall is partway through a step. Holding it there costs more for a larger area, so the binding depends on the defects' spacing.", "r²SCAN+rVV10": 1.08, "r²SCAN": 1.116, "PBEsol": 1.009, "LDA": 0.991, "HSE06": 1.172}, {"member": "ZrO₂", "note": "At 3 of its places the flat wall was no minimum, and all or part of it moved with no barrier. At its lowest place the wall is partway through a step. Holding it there costs more for a larger area, so the binding depends on the defects' spacing.", "r²SCAN+rVV10": 1.044, "r²SCAN": 1.083, "PBEsol": 0.979, "LDA": 0.958, "HSE06": 1.151}], "agreement": {"margin": 0.02, "all methods": {"on_each_member's_sign": {"agree": 3, "disagree": 0}, "on_each_pair's_order": {"agree": 3, "disagree": 0}}, "r²SCAN against r²SCAN+rVV10": {"on_each_member's_sign": {"agree": 3, "disagree": 0}, "on_each_pair's_order": {"agree": 3, "disagree": 0}, "mean_difference": 0.037, "mean_absolute_difference_as_percent_of_the_mean_size": 3.4, "mean_absolute_difference_in_changes_between_members_as_percent_of_their_mean_size": 3.2}, "PBEsol against r²SCAN+rVV10": {"on_each_member's_sign": {"agree": 3, "disagree": 0}, "on_each_pair's_order": {"agree": 3, "disagree": 0}, "mean_difference": -0.0693, "mean_absolute_difference_as_percent_of_the_mean_size": 6.4, "mean_absolute_difference_in_changes_between_members_as_percent_of_their_mean_size": 7.5}, "LDA against r²SCAN+rVV10": {"on_each_member's_sign": {"agree": 3, "disagree": 0}, "on_each_pair's_order": {"agree": 3, "disagree": 0}, "mean_difference": -0.087, "mean_absolute_difference_as_percent_of_the_mean_size": 8.0, "mean_absolute_difference_in_changes_between_members_as_percent_of_their_mean_size": 3.2}, "HSE06 against r²SCAN+rVV10": {"on_each_member's_sign": {"agree": 3, "disagree": 0}, "on_each_pair's_order": {"agree": 3, "disagree": 0}, "mean_difference": 0.094, "mean_absolute_difference_as_percent_of_the_mean_size": 8.6, "mean_absolute_difference_in_changes_between_members_as_percent_of_their_mean_size": 25.8}}}, {"quantity": "the highest climb to pass the defect, in the harder direction, less the clean wall's barrier, in eV", "methods_and_checks": ["Plane-wave PAW DFT at 0 K in the DFT code. The structures are r²SCAN+rVV10's, and the other methods are single points on those, scaled to their own lattices. These barriers are for a periodic cell, and none has been checked against a measurement. In AlN eight defects' effects on one changed by 100% of their mean size, on average, in a cell of twice the area."], "members": [{"member": "HfO₂", "note": "At 2 of its places the flat wall was no minimum, and all or part of it moved with no barrier. At its lowest place the wall is partway through a step. Holding it there costs more for a larger area, so the binding depends on the defects' spacing. Switching carries one part of the defect along, and a wall that leaves it behind wasn't calculated.", "r²SCAN+rVV10": 1.25, "r²SCAN": 1.275, "PBEsol": 1.152, "LDA": 1.135, "HSE06": 1.322}, {"member": "Hf₀.₅Zr₀.₅O₂ (ordered, in planes that alternate along c)", "note": "At 2 of its places the flat wall was no minimum, and all or part of it moved with no barrier. At its lowest place the wall is partway through a step. Holding it there costs more for a larger area, so the binding depends on the defects' spacing. Switching carries one part of the defect along, and a wall that leaves it behind wasn't calculated.", "r²SCAN+rVV10": 1.189, "r²SCAN": 1.222, "PBEsol": 1.099, "LDA": 1.083, "HSE06": 1.275}, {"member": "ZrO₂", "note": "At 3 of its places the flat wall was no minimum, and all or part of it moved with no barrier. At its lowest place the wall is partway through a step. Holding it there costs more for a larger area, so the binding depends on the defects' spacing. Switching carries one part of the defect along, and a wall that leaves it behind wasn't calculated.", "r²SCAN+rVV10": 1.16, "r²SCAN": 1.197, "PBEsol": 1.081, "LDA": 1.062, "HSE06": 1.27}], "agreement": {"margin": 0.02, "all methods": {"on_each_member's_sign": {"agree": 3, "disagree": 0}, "on_each_pair's_order": {"agree": 2, "disagree": 0, "too_close_to_tell": 1}}, "r²SCAN against r²SCAN+rVV10": {"on_each_member's_sign": {"agree": 3, "disagree": 0}, "on_each_pair's_order": {"agree": 3, "disagree": 0}, "mean_difference": 0.0317, "mean_absolute_difference_as_percent_of_the_mean_size": 2.6, "mean_absolute_difference_in_changes_between_members_as_percent_of_their_mean_size": 13.3}, "PBEsol against r²SCAN+rVV10": {"on_each_member's_sign": {"agree": 3, "disagree": 0}, "on_each_pair's_order": {"agree": 2, "disagree": 0, "too_close_to_tell": 1}, "mean_difference": -0.089, "mean_absolute_difference_as_percent_of_the_mean_size": 7.4, "mean_absolute_difference_in_changes_between_members_as_percent_of_their_mean_size": 21.1}, "LDA against r²SCAN+rVV10": {"on_each_member's_sign": {"agree": 3, "disagree": 0}, "on_each_pair's_order": {"agree": 3, "disagree": 0}, "mean_difference": -0.106, "mean_absolute_difference_as_percent_of_the_mean_size": 8.9, "mean_absolute_difference_in_changes_between_members_as_percent_of_their_mean_size": 18.9}, "HSE06 against r²SCAN+rVV10": {"on_each_member's_sign": {"agree": 3, "disagree": 0}, "on_each_pair's_order": {"agree": 2, "disagree": 0, "too_close_to_tell": 1}, "mean_difference": 0.0893, "mean_absolute_difference_as_percent_of_the_mean_size": 7.4, "mean_absolute_difference_in_changes_between_members_as_percent_of_their_mean_size": 42.2}}}]}